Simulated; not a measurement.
{"formula": "Ca2Ru3RhSi4", "space_group": "P-4m2", "property": "plasma frequency and Fermi velocity", "method": {"name": "r²SCAN", "program": "The DFT code and BoltzTraP2 26.3.1", "known_error": "In our tests on 28 metals, its plasma frequencies missed the measured ones by 13% in the median and were mostly too high, most of all in the magnets Fe and FeSn, at 1.7 and 2.6 times the measured."}, "notes": ["BoltzTraP2 interpolated the bands from 126 irreducible k-points. The sums over the Fermi surface are at 300 K, without spin–orbit coupling. The plasma frequency is Drude's, unscreened. All electrons are taken to have one mean free path λ, which isn't calculated. Correlations that make electrons heavier are left out."], "values": {"plasma_frequency_eV": 3.13, "rms_fermi_velocity_1e5_m_per_s": 3.73, "resistivity_times_mean_free_path_1e-16_ohm_m2": 20.2, "lowest_plasma_frequency_eV": 2.98, "highest_plasma_frequency_eV": 3.2, "resistivity_times_mean_free_path_along_best_axis_1e-16_ohm_m2": 18.7, "resistivity_times_mean_free_path_along_worst_axis_1e-16_ohm_m2": 24.0}, "structure": {"cell": {"a": 4.165, "c": 9.682}, "sites": [["Ca", "2g", 0, 0.5, 0.2481], ["Ru", "1a", 0, 0, 0], ["Ru", "1b", 0.5, 0.5, 0], ["Ru", "1c", 0.5, 0.5, 0.5], ["Rh", "1d", 0, 0, 0.5], ["Si", "2g", 0, 0.5, 0.6176], ["Si", "2g", 0, 0.5, 0.8858]], "relaxed_in": "r²SCAN", "starting_structure": "a guess, made by putting other elements into another crystal's structure, and relaxing or resizing it with learned potentials"}, "ground_state": {"method": "r²SCAN", "program": "dft", "energy_above_hull_meV_per_atom": 3, "magnetic_order": "none"}, "notes_on_the_results": {"notes": ["The plasma frequency is 3.20 eV in the ab plane and 2.98 along c, with a root mean square of 3.13. On their own k-mesh, these sums have 0.45 states per eV and atom at the Fermi level.", "The resistivity times λ is 18.7 × 10⁻¹⁶ Ω m² in the ab plane and 24.0 along c, with a harmonic mean of 20.2."]}, "run_times": {"this_property": ["r²SCAN single point with band energies (10 atoms, 256 k-points, bands at 56 k-points): 23 s on 4 vCPUs (AMD EPYC).", "r²SCAN single point with band energies, 2 runs (10 atoms, 256 k-points): 11 s (bands at 126 k-points) and 16 s (bands at 320 k-points) on 16 vCPUs (AMD EPYC).", "BoltzTraP2, band interpolation and Boltzmann transport, 2 runs (10 atoms, 9 bands): 4 s (56 irreducible k-points) and 4 s (126 irreducible k-points) on 4 vCPUs (AMD EPYC).", "Together these used 9.3 vCPU-minutes."]}}